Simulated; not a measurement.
{"film": "amorphous In–Ga–Zn oxide (In:Ga:Zn = 5:1:3)", "defect": "one added Cl", "series": "Added Cl atoms in amorphous In–Ga–Zn oxide (In:Ga:Zn = 5:1:3), from site to site", "method": "Plane-wave PAW DFT in our DFT code, at the one k-point (¼, ¼, ¼) and at the film's own fixed lattice. r²SCAN found the structures, with the middle of a smooth cutoff at 330 eV in the searches and then at 540 eV. HSE06, DD-PBE0 and HISS are single points at those structures, at 510 eV. DD-PBE0 has 1/ε∞ = 0.255 of exact exchange, by the film's calculated ε∞, and HISS is a double range-separated hybrid. An even number of electrons was relaxed without spin, and then tested for a lower magnetic state in r²SCAN, but not in the hybrids. \"HSE06, relaxed\" is no single point, but has each structure converged again in HSE06. At each charge DFT relaxed starting structures about the site. Where a first round of those gave a form of the wanted sort, with an even number of electrons, a learned potential proposed more. The lowest form of that sort was taken, which needn't be the lowest in the cell. Where hops were searched, it then settled, step by step, into any lower minimum that it reaches with its charge kept, either over less than 0.2 eV or, if that minimum is no hop away, by a way no higher than its lowest hop. The film wasn't annealed about it. Only the ion Cl⁻ was searched, between the film's atoms or in the place of an O that it pushes out. The first starts lay within about 3.5 Å of the chosen O, and were followed wherever they relaxed to. A hop moves the defect by over 1.5 Å, or changes which anions are bonded to each other. It keeps its charge all the way, and in r²SCAN has a barrier back of at least 0.15 eV. Ways on which the charge leaves for a band weren't aimed at, and don't count. A move of under 2.5 Å counts only if the ion both loses a metal and gains one. Changing places with an O was hardly searched. A hop may only cross the void that it's in, and leaving that can take several times as much, so the lowest doesn't show how mobile it is. A hop's barrier is r²SCAN's highest saddle over the start, with no zero-point energy or correction for images. Where it has several, those within 0.1 eV of that one were tested too, and some lower ones, as where its prefactor is large. Its rate adds the waiting time over any of them that lengthens the wait by a quarter or more in some method. An untested one may still be the slowest. A rate is along that one way, and counts no time in any minimum but the start. A hop's end may fall further. A single hop may be undone, so these aren't the activation energies of diffusion. Climbing-image nudged elastic bands (NEBs) ran towards the likeliest neighbouring minima. A saddle was sought at each hump, and any that converged was relaxed down both sides, until saddles, or NEBs with no hump, joined the two ends, or a few rounds had run. The lowest hops found are given, with each sort of end in turn. Rates are from harmonic transition-state theory with quantum modes and no thermal expansion, times Skodje and Truhlar's tunnelling factor for a parabolic barrier. A prefactor is one saddle's rate divided by exp(−barrier/kT), so it includes the zero-point energy, which the barrier leaves out. Every method's rate has r²SCAN's prefactor, in which any other mode within 15 cm⁻¹ of zero counts as 15. The modes are the whole cell's, at the lower cutoff. Structures and charges are r²SCAN's. A way that was still unjoined after a few rounds of NEBs was dropped, unless those put it under every joined hop, in which case more were run. In, Ga and Zn count as bonded to O, F or N within 2.65, 2.35 and 2.5 Å, and to Cl within 0.35 more. Two anions are bonded within 2.1 Å, or 2.3 with Cl. A metal's count of O leaves out an added O₂. Its bond to O is broken or made if it passes that length by 0.15 Å on both sides.", "film's_making": "The film is modelled by 6 cubic, periodic and stoichiometric cells of 168 atoms, with no surface and no hydrogen of their own. A learned potential cooled each from a melt, at 10 K/ps from 1,900 to 700 K, at no pressure. 2 more of this film's cells were dropped for beginning to crystallise. r²SCAN relaxed the cells to zero pressure, though a cube keeps a shear stress of about 1 GPa, and aged them: it put a vacancy (neutral, and +2) or a proton at each O, or a hydride beside each metal atom, relaxed, undid that and relaxed again, and kept any form that was over 0.04 eV lower with no O–O or metal–metal bond. A wider search can still find lower ones. A sputtered or ALD film isn't made so, and its structure may differ.", "known_errors": "At 14 sites of seven such defects in two compositions, r²SCAN's search was repeated with about twice the starts and paths. Two, of F and Cl in an O's place, found lower starts and hadn't ended. Of the others' 14 lowest barriers, eight stayed within 0.05 eV, and six fell, by 3 to 23%, so a lower hop is often missed. Converged again in cells four times as large, in r²SCAN at the lower cutoff, 13 barriers moved by 0.06 eV (root mean square; 4% of their mean), and one of them by about 20%. Another, which moves 26 atoms, didn't converge there. At the same structures, 94 r²SCAN barriers, none of them O₂'s, differed in VASP by 0.05 eV (root mean square; 4% of their mean), and the oxide ion's by 9%. Against the RPA at the same structures, 131 barriers of F, Cl, N₂ and the oxide ion differed by 8% in r²SCAN, 4% in HSE06, 5% in DD-PBE0 and 14% in HISS (root mean squares, over their mean of 1.3 eV). These defects' prefactors weren't tested, and nor was the harmonic approximation.", "lab_check": "We know of no measured barrier or rate that is surely this defect's, so these values are unchecked.", "cell": {"atoms": "In40 Ga8 Zn24 O96", "side_Å": 13.02, "film's_density_g/cm³": 6.31}, "site": "cell 4, site 110, an O that was chosen at random, apart from its cell's others", "charges": [{"charge": "−1", "start": {"it_is": "a chloride ion", "its_anions": [{"atom": "Cl", "its_metals_(and_how_many_O_each_has)": "Zn at 2.49 Å (4 O), Zn at 2.72 Å (4 O), In at 2.74 Å (5 O)", "Bader_charge_e": -0.7}]}, "search": "21 relaxations at neighbouring places, 33 NEBs and 22 saddles, some of which may be the same", "hops": [{"hop": "Cl moves to another place", "its_move_Å": 3.34, "its_metals": {"kept": "none", "lost": "InZn2", "gained": "InGaZn2"}, "saddles_on_the_way": 1, "film's_change": {"furthest_move": "Cl by 3.34 Å", "move_over_0.5_Å": "1 Cl and 3 O", "bonds_broken": "1 In–O and 1 Zn–O", "bonds_made": "1 In–O"}, "saddle": {"its_unstable_mode_moves_most": "Cl", "its_anions": [{"atom": "Cl", "its_metals_(and_how_many_O_each_has)": "Zn at 2.33 Å (3 O), Zn at 2.40 Å (4 O), In at 2.43 Å (5 O)", "Bader_charge_e": -0.66}], "atoms_within_3.5_Å_of_the_moving_Cl_xyz": "Cl 0.00 0.00 0.00; Zn 0.19 -2.21 -0.72; Zn 1.18 1.74 1.18; In -1.75 1.47 -0.84; O 2.24 0.16 1.29; O -1.54 -2.32 0.16; O -0.08 2.87 0.14; O -1.82 -0.21 -2.24; O 0.86 -1.66 -2.45; In 1.83 -1.71 2.05; Ga -1.83 -1.92 1.94; O -2.60 1.71 1.05; O 0.01 1.81 2.79; Zn -0.24 -0.27 -3.35", "imaginary_wavenumber_cm⁻¹": 88}, "end": {"it_is": "a chloride ion", "its_anions": [{"atom": "Cl", "its_metals_(and_how_many_O_each_has)": "Zn at 2.45 Å (3 O), Ga at 2.49 Å (4 O), In at 2.54 Å (5 O), Zn at 2.58 Å (4 O)", "Bader_charge_e": -0.67}]}, "end_over_the_start_eV": {"r²SCAN": 1.02, "HSE06": 0.96, "DD-PBE0": 0.96, "HISS": 0.88, "HSE06, relaxed": 0.98}, "barrier_eV": {"r²SCAN": 1.31, "HSE06": 1.24, "DD-PBE0": 1.23, "HISS": 1.07, "HSE06, relaxed": 1.27}, "barrier's_range_across_methods": {"eV": 0.24, "percent_of_their_mean": 20}, "zero-point_change_eV": 0.05, "rates": {"100 °C": {"prefactor_THz": 0.38, "log10_of_the_rate_per_second": {"r²SCAN": -6.2, "HSE06": -5.1, "DD-PBE0": -5.1, "HISS": -2.9, "HSE06, relaxed": -5.5}, "range_in_decades": 3.3}, "250 °C": {"prefactor_THz": 0.5, "log10_of_the_rate_per_second": {"r²SCAN": -1.0, "HSE06": -0.2, "DD-PBE0": -0.2, "HISS": 1.4, "HSE06, relaxed": -0.5}, "range_in_decades": 2.3}, "400 °C": {"prefactor_THz": 0.56, "log10_of_the_rate_per_second": {"r²SCAN": 1.9, "HSE06": 2.5, "DD-PBE0": 2.5, "HISS": 3.7, "HSE06, relaxed": 2.3}, "range_in_decades": 1.8}}}, {"hop": "Cl moves to another place", "its_move_Å": 3.27, "its_metals": {"kept": "Zn", "lost": "InZn", "gained": "In"}, "saddles_on_the_way": 4, "film's_change": {"furthest_move": "Cl by 3.27 Å", "move_over_0.5_Å": "1 Cl, 6 Zn, 12 O and 1 In", "bonds_broken": "4 In–O and 10 Zn–O", "bonds_made": "3 In–O and 12 Zn–O"}, "saddle": {"its_unstable_mode_moves_most": "Zn", "its_anions": [{"atom": "Cl", "its_metals_(and_how_many_O_each_has)": "Zn at 2.74 Å (4 O), In at 2.80 Å (5 O), In at 2.82 Å (5 O)", "Bader_charge_e": -0.7}], "moving_O's_metals": "Zn at 1.87 Å (4 O), Zn at 1.88 Å (4 O), Zn at 1.95 Å (4 O)", "atoms_within_3.5_Å_of_the_moving_O_xyz": "O 0.00 0.00 0.00; Zn -0.71 0.41 1.68; Zn -1.08 -1.01 -1.17; Zn 1.70 0.89 -0.34; O 2.52 -0.99 -0.21; O 0.14 -1.22 2.62; Cl -0.05 2.87 0.36; O -0.64 -2.85 -0.84; In 2.03 -1.57 1.76; O -1.47 0.26 -2.86; O -3.04 -0.93 -0.80; Zn -2.51 1.29 -1.68; O 1.84 1.74 -2.11; In 1.55 -2.69 -1.32; O 1.08 -1.44 -2.89; O -2.96 1.82 0.04; O 0.62 1.82 2.91", "imaginary_wavenumber_cm⁻¹": 71}, "end": {"it_is": "a chloride ion", "its_anions": [{"atom": "Cl", "its_metals_(and_how_many_O_each_has)": "Zn at 2.31 Å (4 O), In at 2.68 Å (5 O)", "Bader_charge_e": -0.66}]}, "end_over_the_start_eV": {"r²SCAN": 1.3, "HSE06": 1.29, "DD-PBE0": 1.29, "HISS": 1.24, "HSE06, relaxed": 1.31}, "barrier_eV": {"r²SCAN": 1.62, "HSE06": 1.58, "DD-PBE0": 1.58, "HISS": 1.52, "HSE06, relaxed": 1.59}, "barrier's_range_across_methods": {"eV": 0.1, "percent_of_their_mean": 6}, "zero-point_change_eV": 0.0, "other_saddles_that_slow_it": [{"over_r²SCAN's_highest_eV": {"r²SCAN": -0.09, "HSE06": 0.01, "DD-PBE0": 0.01, "HISS": 0.14}, "imaginary_wavenumber_cm⁻¹": 30, "zero-point_change_eV": -0.01, "prefactor_THz": {"100 °C": 60.0, "250 °C": 65.0, "400 °C": 67.0}}, {"over_r²SCAN's_highest_eV": {"r²SCAN": -0.39, "HSE06": -0.34, "DD-PBE0": -0.33, "HISS": -0.23}, "imaginary_wavenumber_cm⁻¹": 45, "zero-point_change_eV": -0.02, "prefactor_THz": {"100 °C": 120.0, "250 °C": 130.0, "400 °C": 140.0}}], "rates": {"100 °C": {"prefactor_THz": 5000.0, "log10_of_the_rate_per_second": {"r²SCAN": -6.9, "HSE06": -7.7, "DD-PBE0": -7.8, "HISS": -8.7, "HSE06, relaxed": -7.8}, "range_in_decades": 1.8}, "250 °C": {"prefactor_THz": 6400.0, "log10_of_the_rate_per_second": {"r²SCAN": -0.9, "HSE06": -1.5, "DD-PBE0": -1.6, "HISS": -2.2, "HSE06, relaxed": -1.6}, "range_in_decades": 1.3}, "400 °C": {"prefactor_THz": 7100.0, "log10_of_the_rate_per_second": {"r²SCAN": 2.4, "HSE06": 1.9, "DD-PBE0": 1.9, "HISS": 1.4, "HSE06, relaxed": 1.9}, "range_in_decades": 1.0}}, "notes": ["Its prefactor is unusually large, as the modes are much softer at the saddle. The harmonic rate may be too high.", "Its rates count the other saddles given too, while the barrier and the prefactor beside them are those of r²SCAN's highest alone. A height over it is from single points at both saddles, as the search left them, with spin tested only at a narrow gap. Relaxed HSE06 takes HSE06's.", "Much of the cell rearranges on the way, so its barrier and prefactor may depend strongly on the cell's size."]}], "barriers_of_the_other_hops_that_were_found,_in_r²SCAN_at_the_lower_cutoff_eV": [2.31, 2.84], "notes": ["r²SCAN's search also met a minimum 0.95 eV under the start, with the defect 6.9 Å away and 7 of the atoms moved by over 0.5 Å."]}], "note_on_the_runs": "A run of rough relaxations has up to four, with the time of all and the steps of the longest.", "run_times": ["rough r²SCAN relaxations of a search, in our DFT code, 6 runs (169 atoms): 221 to 1,306 s each on 4 vCPUs (AMD EPYC, Intel Xeon).", "rough r²SCAN bands, with their saddles and descents, in our DFT code, 33 runs (169 atoms): 166 to 4,574 s each on 4 vCPUs (AMD EPYC, Intel Xeon).", "r²SCAN saddle search and single point, in our DFT code, 2 runs (169 atoms): 283 to 419 s each on 8 vCPUs (AMD EPYC, Intel Xeon).", "single points in HSE06, DD-PBE0, HISS, with the search for lower states, in our DFT code, 4 runs (169 atoms): 40 to 53 s each on one H100.", "HSE06 saddle search and single point, in our DFT code, 2 runs (169 atoms): 31 to 34 s each on one H100.", "r²SCAN relaxation and single point, in our DFT code, 2 runs (169 atoms): 163 to 205 s each on 8 vCPUs (AMD EPYC, Intel Xeon).", "HSE06 relaxation and single point, in our DFT code, 2 runs (169 atoms): 23 to 28 s each on one H100.", "the whole cell's rough r²SCAN force constants, by finite differences, in our DFT code, 5 runs (169 atoms): 196 to 257 s each on one H100.", "single points in r²SCAN, HSE06, DD-PBE0, HISS, with the search for lower states, in our DFT code, 3 runs (169 atoms): 46 to 64 s each on one H100."]}